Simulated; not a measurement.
{"material": "Pnma MoO₃(100) on I-42d CuAlSe₂(110)", "family": "junctions of semiconductors and insulators", "design": {"substrate": "CuAlSe2", "film": "MoO3", "fit": 1}, "method": "One abrupt interface between two stoichiometric slabs in vacuum, at 0 K, with the film strained to the substrate. Indices are on the axes of each space group's standard setting. Each crystal was relaxed beforehand in r²SCAN+rVV10 in VASP. The learned potential PET-MAD ranked its faces and endings, and with D3 chose the arrangement, and but for magnetic metals and some other magnets set the film's thinning and inner displacements and each slab's far face, which DFT holds as they are. r²SCAN+rVV10 in our DFT code (PAW, 480 eV, dipole correction) relaxed up to 6 Å on each side of the interface, and the same atoms of each slab alone, for up to three pairs of endings. The values are those of the pair with the highest work of separation less the cost of its two cuts, which is the potential's less what the bare slabs gain in DFT. Band edges are those of the unstrained bulk crystals in HSE06, plus any spin–orbit shift from r²SCAN in VASP, lined up by the atoms' potentials in each slab's middle, and followed to the interface along any field there.", "check_against_measurements": {"summary": "The valence offsets were compared with published measurements on 103 pairs, whatever face was measured, and the conduction offsets on 40, many of them derived from measured gaps. They were 0.91 and 0.93 eV off (root mean square). Half of the valence offsets were within 0.38 eV, but 19 missed by over 1 eV, and the worst by 3.9 eV. Sorted afterwards, those with a face that is said to be made neutral by a partly filled plane, or with a warning of a field, did no better than predicting no change, and those with a gap of over 6 eV were about 1.2 eV off. The work and the dipole are unchecked. About a fifth of the library was added after this comparison: most of its magnets, ordered alloys and semimetals, every crystal of over 24 atoms, and those with Pr, Nd or a noble gas.", "properties": {"valence offset": {"bar": "missed, with a mean error in a change of 0.92 eV, against a bar of 0.35 and 1.76 for predicting no change", "least_change_taken_as_resolved": "0.95 eV"}, "conduction offset": {"bar": "missed, with a mean error in a change of 0.70 eV, against a bar of 0.35 and 1.42 for predicting no change", "least_change_taken_as_resolved": "0.95 eV"}}}, "known_limit": "Our DFT code often warns that a k-mesh, which is shifted off Γ, lacks the crystal's symmetry. For 107 bulk crystals with that warning, the HSE06 gaps were within 0.1 eV of VASP's. Its effect on the slabs is untested.", "warnings": ["Nothing tests how far the two crystals would react in time, or whether this interface could be grown. Other faces, endings or oxygen contents can give very different values."], "caution": "Some of these results are doubtful; see the notes after them.", "substrate": {"formula": "CuAlSe2", "space_group": "I-42d", "lattice_lengths_A": [5.575, 5.575, 11.013], "face": "(110)", "cells_in_the_ending": 1, "outer_planes_before_relaxing": "CuAlSe₂, CuAlSe₂ at 2.0 Å", "on_the_relaxed_bare_face": "each element's outermost atom lies at a depth of 0.0 Å for Se, 1.0 Å for Cu and 1.1 Å for Al", "hse06_gap_eV": 2.31, "r2scan_rvv10_gap_without_spin_orbit_coupling_eV": 1.52, "spin_orbit_coupling_included": true, "bare_ionisation_energy_eV": 5.99, "bare_electron_affinity_eV": 3.68}, "film": {"formula": "MoO3", "space_group": "Pnma", "lattice_lengths_A": [13.616, 3.687, 3.901], "face": "(100)", "cells_in_the_ending": 1, "outer_planes_before_relaxing": "O, MoO at 1.8 Å, O at 2.2 Å", "on_the_relaxed_bare_face": "each element's outermost atom lies at a depth of 0.0 Å for O and 1.7 Å for Mo", "note": "The lattice lengths are the unstrained crystal's, and the bare levels the strained film's.", "hse06_gap_eV": 3.2, "r2scan_rvv10_gap_without_spin_orbit_coupling_eV": 2.25, "spin_orbit_coupling_included": true, "bare_ionisation_energy_eV": 9.53, "bare_electron_affinity_eV": 6.33}, "fit": "6 cells of MoO₃(100) on 2 of CuAlSe₂(110), with [001] along [1-10], in 86.8 Å² and 240 atoms; the film is strained by +1.1% and −0.4% in the plane and +0.1% along its normal", "values": {"valence_offset_eV": -2.45, "conduction_offset_eV": -1.55, "work_of_separation_J_per_m2": 0.6, "shortest_distance_across_A": 1.8, "interface_dipole_eV": 1.09, "alignment": "staggered (type II), with the lower conduction edge in MoO₃ and the higher valence edge in CuAlSe₂"}, "standard_errors": {"valence_offset_eV": 0.2, "conduction_offset_eV": 0.2, "interface_dipole_eV": 0.2}, "definitions": {"valence_offset_eV": "The film's valence edge less the substrate's.", "conduction_offset_eV": "The film's conduction edge less the substrate's.", "work_of_separation_J_per_m2": "The energy to part the interface into two relaxed slabs, with the film still strained.", "shortest_distance_across_A": "The shortest distance between an atom of the substrate and one of the film.", "interface_dipole_eV": "How far joining raises the film's levels against the substrate's, from where a common vacuum level puts them.", "standard_errors": "Rough allowances for tied endings, a field in a slab, charge in r²SCAN's bands or a semimetal's gap on the k-mesh. They aren't statistical, and leave out the method's own error."}, "search": ["the learned potential PET-MAD, with D3's dispersion, relaxed 32 placings, and has a work of separation of 0.71 J/m² for this one", "CuAlSe₂ ends, before relaxing and in one cell of its face, in CuAlSe₂, CuAlSe₂ at 2.0 Å", "MoO₃ ends, before relaxing and in one cell of its face, in O, MoO at 1.8 Å, O at 2.2 Å"], "other_endings": [], "bonding": "shortest distance across 1.80 Å (O–Al, the film's atom first); contacts within 1.17 times their covalent radii and 0.7 Å of both atoms' shortest: O–Al 2.3 per nm² at 1.80–1.81 Å, O–Cu 2.3 per nm² at 1.94–1.97 Å", "structure": {"cell_A": [[4.59, 6.411, 0.0], [-8.954, 6.411, 0.0], [0.0, 0.0, 57.6]], "symbols": "Se Cu Al Se Se Cu Al Se Se Cu Al Se Se Cu Al Se Se Cu Al Se Se Cu Al Se Se Cu Al Se Se Cu Al Se Se Cu Al Se Se Cu Al Se Se Cu Al Se Se Cu Al Se Se Cu Al Se Se Cu Al Se Se Cu Al Se Se Cu Al Se Se Cu Al Se Se Cu Al Se Se Cu Al Se Se Cu Al Se Se Cu Al Se Se Cu Al Se Se Cu Al Se Se Cu Al Se O Mo O O O O Mo O O Mo O O O O Mo O O Mo O O O O Mo O O Mo O O O O Mo O O Mo O O O O Mo O O Mo O O O O Mo O O Mo O O O O Mo O O Mo O O O O Mo O O Mo O O O O Mo O O Mo O O O O Mo O O Mo O O O O Mo O O Mo O O O O Mo O O Mo O O O O Mo O O Mo O O O O Mo O O Mo O O O O Mo O O Mo O O O O Mo O O Mo O O O O Mo O O Mo O O O O Mo O", "substrate_atoms": 96, "positions_from_the_learned_potential_A": [[-5.52, 8.85, 6.99], [-3.67, 9.81, 8.0], [-5.88, 6.84, 8.03], [-1.09, 5.7, 7.38], [2.34, 5.48, 9.32], [-6.41, 9.32, 9.13], [-2.23, 6.4, 9.34], [0.11, 2.39, 9.39], [-1.07, 5.61, 11.32], [-5.56, 6.39, 11.25], [-3.24, 9.63, 11.3], [-5.5, 8.81, 11.33], [0.03, 2.41, 13.27], [-2.18, 6.41, 13.28], [2.3, 3.21, 13.28], [2.32, 5.6, 13.29], [-5.54, 8.81, 15.24], [-3.27, 9.62, 15.25], [-5.57, 6.41, 15.25], [-1.06, 5.62, 15.26], [2.33, 5.62, 17.22], [2.3, 3.21, 17.22], [-2.18, 6.41, 17.22], [0.02, 2.4, 17.23], [-1.07, 5.6, 19.19], [-5.57, 6.41, 19.19], [-3.27, 9.62, 19.19], [-5.54, 8.82, 19.2], [0.03, 2.41, 21.16], [-2.18, 6.41, 21.17], [2.3, 3.21, 21.17], [2.32, 5.6, 21.17], [-5.54, 8.81, 23.13], [-3.27, 9.62, 23.14], [-5.57, 6.41, 23.14], [-1.06, 5.62, 23.15], [2.4, 5.52, 25.01], [-6.54, 9.5, 25.28], [-2.23, 6.47, 25.08], [0.11, 2.36, 25.05], [-0.99, 5.59, 26.89], [-5.51, 6.39, 27.27], [-3.24, 9.6, 27.25], [-5.54, 8.83, 27.35], [-0.16, 2.58, 28.98], [4.27, 6.59, 28.85], [2.01, 3.55, 29.05], [2.04, 5.86, 29.05], [-3.34, 2.43, 6.99], [-1.49, 3.4, 8.0], [0.89, 6.84, 8.03], [-7.86, 5.7, 7.38], [-4.43, 5.48, 9.32], [0.36, 9.32, 9.13], [4.54, 6.4, 9.34], [-2.07, 8.8, 9.39], [-3.26, 12.02, 11.32], [1.21, 6.39, 11.25], [-1.06, 3.22, 11.3], [-3.32, 2.4, 11.33], [-2.15, 8.82, 13.27], [-0.0, 0.0, 13.28], [0.11, 9.62, 13.28], [-4.45, 5.6, 13.29], [1.23, 8.81, 15.24], [-1.09, 3.21, 15.25], [1.2, 6.41, 15.25], [-7.83, 5.62, 15.26], [-4.44, 5.62, 17.22], [-4.48, 3.21, 17.22], [-0.0, 0.0, 17.22], [-2.16, 8.81, 17.23], [-3.25, 12.01, 19.19], [1.2, 6.41, 19.19], [-1.09, 3.21, 19.19], [-3.35, 2.41, 19.2], [-2.15, 8.82, 21.16], [-0.0, 0.0, 21.17], [-4.48, 3.21, 21.17], [-4.45, 5.6, 21.17], [1.23, 8.81, 23.13], [-1.09, 3.21, 23.14], [1.2, 6.41, 23.14], [-7.83, 5.62, 23.15], [-4.49, 5.66, 25.12], [0.03, 9.66, 25.07], [-8.9, 6.38, 25.17], [-2.24, 8.85, 25.15], [-7.82, 5.62, 27.18], [1.3, 6.37, 26.93], [-1.1, 3.19, 26.95], [1.27, 8.79, 26.9], [-1.95, 8.73, 29.02], [-2.06, 6.36, 28.86], [-4.33, 3.19, 28.93], [-4.23, 5.52, 29.0], [-3.36, 11.85, 50.61], [-3.47, 11.7, 48.96], [-4.47, 10.29, 48.75], [-1.79, 10.89, 48.41], [-5.58, 8.74, 46.59], [-2.9, 9.33, 46.27], [-3.9, 7.93, 46.06], [-4.0, 7.79, 44.39], [-4.35, 10.46, 43.79], [-4.25, 10.62, 42.13], [-5.55, 8.83, 41.93], [-2.95, 9.29, 41.59], [-4.44, 10.35, 39.79], [-1.83, 10.82, 39.46], [-3.14, 9.03, 39.25], [-3.04, 9.19, 37.59], [-3.39, 11.86, 36.97], [-3.49, 11.71, 35.31], [-4.52, 10.31, 35.1], [-1.8, 10.88, 34.76], [-5.6, 8.78, 33.09], [-2.9, 9.38, 32.62], [-3.95, 7.99, 32.46], [-4.31, 7.98, 30.82], [-5.65, 8.65, 50.61], [-5.76, 8.49, 48.96], [-6.76, 7.08, 48.75], [-4.08, 7.68, 48.41], [-3.28, 11.95, 46.59], [-5.19, 6.13, 46.27], [-6.2, 4.73, 46.06], [-6.3, 4.58, 44.39], [-6.65, 7.26, 43.79], [-6.54, 7.41, 42.13], [-7.85, 5.62, 41.93], [-5.24, 6.09, 41.59], [-6.73, 7.15, 39.79], [-4.13, 7.61, 39.46], [-5.43, 5.82, 39.25], [-5.33, 5.98, 37.59], [-5.68, 8.65, 36.97], [-5.78, 8.5, 35.32], [-6.81, 7.11, 35.11], [-4.09, 7.68, 34.76], [-3.3, 11.98, 33.09], [-5.19, 6.17, 32.66], [-6.24, 4.79, 32.47], [-6.55, 4.8, 30.82], [-0.37, 9.71, 50.61], [-0.48, 9.56, 48.96], [-1.48, 8.15, 48.75], [1.2, 8.75, 48.41], [-2.59, 6.6, 46.59], [0.09, 7.2, 46.27], [-0.92, 5.79, 46.06], [-1.02, 5.65, 44.39], [-1.37, 8.33, 43.79], [-1.27, 8.48, 42.13], [-2.57, 6.69, 41.93], [0.04, 7.16, 41.59], [-1.45, 8.22, 39.79], [1.15, 8.68, 39.46], [-0.15, 6.89, 39.25], [-0.05, 7.05, 37.59], [-0.4, 9.72, 36.97], [-0.48, 9.57, 35.32], [-1.47, 8.15, 35.06], [1.2, 8.77, 34.69], [-2.6, 6.63, 32.8], [0.08, 7.23, 32.42], [-0.95, 5.85, 32.27], [-1.14, 5.74, 30.57], [-2.67, 6.51, 50.61], [-2.78, 6.36, 48.96], [-3.78, 4.95, 48.75], [-1.1, 5.55, 48.41], [-0.3, 9.81, 46.59], [-2.21, 3.99, 46.27], [-3.21, 2.59, 46.06], [-3.31, 2.45, 44.39], [-3.66, 5.12, 43.79], [-3.56, 5.28, 42.13], [-4.86, 3.48, 41.93], [-2.26, 3.95, 41.59], [-3.75, 5.01, 39.79], [-1.14, 5.47, 39.46], [-2.45, 3.69, 39.25], [-2.35, 3.85, 37.59], [-2.7, 6.52, 36.97], [-2.78, 6.37, 35.32], [-3.78, 4.96, 35.06], [-1.12, 5.55, 34.68], [-0.28, 9.82, 32.81], [-2.24, 4.0, 32.36], [-3.26, 2.62, 32.22], [-3.55, 2.58, 30.46], [2.61, 7.58, 50.61], [2.5, 7.42, 48.96], [1.5, 6.01, 48.75], [4.18, 6.61, 48.41], [0.39, 4.47, 46.59], [3.07, 5.06, 46.27], [2.07, 3.66, 46.06], [1.97, 3.51, 44.39], [1.62, 6.19, 43.79], [1.72, 6.34, 42.13], [0.42, 4.55, 41.93], [3.02, 5.02, 41.59], [1.53, 6.08, 39.79], [4.14, 6.54, 39.46], [2.83, 4.75, 39.25], [2.93, 4.91, 37.59], [2.58, 7.59, 36.97], [2.47, 7.46, 35.32], [1.46, 6.05, 35.06], [4.11, 6.64, 34.69], [0.38, 4.49, 32.74], [3.04, 5.09, 32.61], [2.07, 3.67, 32.52], [2.25, 3.26, 30.8], [0.32, 4.37, 50.61], [0.21, 4.22, 48.96], [-0.8, 2.81, 48.75], [1.89, 3.41, 48.41], [2.69, 7.67, 46.59], [0.78, 1.85, 46.27], [-0.23, 0.45, 46.06], [-0.33, 0.31, 44.39], [-0.68, 2.98, 43.79], [-0.58, 3.14, 42.13], [-1.88, 1.35, 41.93], [0.73, 1.81, 41.59], [-0.76, 2.87, 39.79], [1.84, 3.34, 39.46], [0.54, 1.55, 39.25], [0.64, 1.71, 37.59], [0.29, 4.38, 36.97], [0.17, 4.26, 35.31], [-0.82, 2.84, 35.05], [1.83, 3.45, 34.67], [2.63, 7.73, 32.66], [0.76, 1.9, 32.6], [-0.21, 0.47, 32.48], [-0.03, 0.05, 30.83]], "relaxed_positions_A": [[-5.52, 8.85, 6.99], [-3.67, 9.81, 8.0], [-5.88, 6.84, 8.03], [-1.09, 5.7, 7.38], [2.34, 5.48, 9.32], [-6.41, 9.32, 9.13], [-2.23, 6.4, 9.34], [0.11, 2.39, 9.39], [-1.07, 5.61, 11.32], [-5.56, 6.39, 11.25], [-3.24, 9.63, 11.3], [-5.5, 8.81, 11.33], [0.03, 2.41, 13.27], [-2.18, 6.41, 13.28], [2.3, 3.21, 13.28], [2.32, 5.6, 13.29], [-5.54, 8.81, 15.24], [-3.27, 9.62, 15.25], [-5.57, 6.41, 15.25], [-1.06, 5.62, 15.26], [2.33, 5.62, 17.22], [2.3, 3.21, 17.22], [-2.18, 6.41, 17.22], [0.02, 2.4, 17.23], [-1.07, 5.6, 19.19], [-5.57, 6.41, 19.19], [-3.27, 9.62, 19.19], [-5.54, 8.82, 19.2], [0.03, 2.41, 21.16], [-2.18, 6.41, 21.17], [2.3, 3.21, 21.17], [2.32, 5.6, 21.17], [-5.54, 8.81, 23.13], [-3.27, 9.62, 23.14], [-5.57, 6.41, 23.14], [-1.06, 5.62, 23.15], [2.4, 5.54, 25.03], [-6.54, 9.53, 25.25], [-2.23, 6.46, 25.08], [0.11, 2.37, 25.06], [-1.0, 5.6, 26.92], [-5.48, 6.35, 27.27], [-3.21, 9.58, 27.25], [-5.52, 8.82, 27.33], [-0.16, 2.59, 29.01], [4.29, 6.57, 28.86], [2.03, 3.55, 28.99], [2.04, 5.88, 29.07], [-3.34, 2.43, 6.99], [-1.49, 3.4, 8.0], [0.89, 6.84, 8.03], [-7.86, 5.7, 7.38], [-4.43, 5.48, 9.32], [0.36, 9.32, 9.13], [4.54, 6.4, 9.34], [-2.07, 8.8, 9.39], [-3.26, 12.02, 11.32], [1.21, 6.39, 11.25], [-1.06, 3.22, 11.3], [-3.32, 2.4, 11.33], [-2.15, 8.82, 13.27], [0.0, 0.0, 13.28], [0.11, 9.62, 13.28], [-4.45, 5.6, 13.29], [1.23, 8.81, 15.24], [-1.09, 3.21, 15.25], [1.2, 6.41, 15.25], [-7.83, 5.62, 15.26], [-4.44, 5.62, 17.22], [-4.48, 3.21, 17.22], [0.0, 0.0, 17.22], [-2.16, 8.81, 17.23], [-3.25, 12.01, 19.19], [1.2, 6.41, 19.19], [-1.09, 3.21, 19.19], [-3.35, 2.41, 19.2], [-2.15, 8.82, 21.16], [0.0, 0.0, 21.17], [-4.48, 3.21, 21.17], [-4.45, 5.6, 21.17], [1.23, 8.81, 23.13], [-1.09, 3.21, 23.14], [1.2, 6.41, 23.14], [-7.83, 5.62, 23.15], [-4.49, 5.65, 25.13], [0.05, 9.65, 25.07], [-8.89, 6.39, 25.16], [-2.22, 8.85, 25.15], [-7.81, 5.61, 27.19], [1.28, 6.37, 26.93], [-1.09, 3.19, 26.97], [1.26, 8.78, 26.94], [-1.94, 8.72, 29.06], [-2.02, 6.32, 28.95], [-4.31, 3.15, 29.01], [-4.2, 5.49, 29.01], [-3.34, 11.86, 50.56], [-3.45, 11.71, 48.9], [-4.46, 10.3, 48.7], [-1.77, 10.9, 48.36], [-5.57, 8.75, 46.54], [-2.89, 9.34, 46.22], [-3.89, 7.94, 46.0], [-3.99, 7.8, 44.34], [-4.34, 10.47, 43.74], [-4.24, 10.63, 42.08], [-5.54, 8.84, 41.88], [-2.94, 9.3, 41.54], [-4.43, 10.36, 39.74], [-1.82, 10.83, 39.41], [-3.13, 9.04, 39.2], [-3.03, 9.2, 37.54], [-3.38, 11.87, 36.92], [-3.5, 11.7, 35.26], [-4.52, 10.31, 35.08], [-1.81, 10.87, 34.77], [-5.58, 8.8, 33.08], [-2.9, 9.36, 32.58], [-3.96, 7.94, 32.43], [-4.27, 7.93, 30.79], [-5.64, 8.66, 50.56], [-5.75, 8.5, 48.9], [-6.75, 7.09, 48.7], [-4.07, 7.69, 48.36], [-3.27, 11.96, 46.54], [-5.18, 6.14, 46.22], [-6.19, 4.74, 46.0], [-6.29, 4.59, 44.34], [-6.64, 7.27, 43.74], [-6.53, 7.42, 42.08], [-7.83, 5.63, 41.88], [-5.23, 6.1, 41.54], [-6.72, 7.16, 39.74], [-4.11, 7.62, 39.41], [-5.42, 5.83, 39.2], [-5.32, 5.99, 37.54], [-5.67, 8.66, 36.92], [-5.78, 8.49, 35.26], [-6.81, 7.1, 35.08], [-4.1, 7.68, 34.76], [-3.28, 12.0, 33.08], [-5.19, 6.16, 32.66], [-6.26, 4.76, 32.43], [-6.52, 4.81, 30.78], [-0.36, 9.72, 50.56], [-0.47, 9.57, 48.9], [-1.47, 8.16, 48.7], [1.21, 8.76, 48.36], [-2.58, 6.61, 46.54], [0.1, 7.21, 46.22], [-0.91, 5.8, 46.0], [-1.01, 5.66, 44.34], [-1.36, 8.34, 43.74], [-1.25, 8.49, 42.08], [-2.56, 6.7, 41.88], [0.05, 7.17, 41.54], [-1.44, 8.23, 39.74], [1.17, 8.69, 39.41], [-0.14, 6.9, 39.2], [-0.04, 7.06, 37.54], [-0.39, 9.73, 36.92], [-0.48, 9.57, 35.25], [-1.46, 8.14, 35.06], [1.2, 8.77, 34.61], [-2.58, 6.65, 32.91], [0.07, 7.24, 32.46], [-0.95, 5.81, 32.32], [-1.15, 5.73, 30.62], [-2.65, 6.52, 50.56], [-2.76, 6.37, 48.9], [-3.77, 4.96, 48.7], [-1.08, 5.56, 48.36], [-0.29, 9.82, 46.54], [-2.2, 4.0, 46.22], [-3.2, 2.6, 46.0], [-3.3, 2.46, 44.34], [-3.65, 5.13, 43.74], [-3.55, 5.29, 42.08], [-4.85, 3.49, 41.88], [-2.25, 3.96, 41.54], [-3.74, 5.02, 39.74], [-1.13, 5.48, 39.41], [-2.44, 3.7, 39.2], [-2.34, 3.86, 37.54], [-2.69, 6.53, 36.92], [-2.78, 6.37, 35.26], [-3.77, 4.95, 35.06], [-1.11, 5.54, 34.66], [-0.3, 9.85, 32.91], [-2.24, 3.99, 32.41], [-3.28, 2.6, 32.32], [-3.57, 2.57, 30.55], [2.63, 7.59, 50.56], [2.51, 7.43, 48.9], [1.51, 6.02, 48.7], [4.2, 6.62, 48.36], [0.4, 4.48, 46.54], [3.08, 5.07, 46.22], [2.08, 3.67, 46.0], [1.98, 3.52, 44.34], [1.63, 6.2, 43.74], [1.73, 6.35, 42.08], [0.43, 4.56, 41.88], [3.03, 5.03, 41.54], [1.54, 6.09, 39.74], [4.15, 6.55, 39.41], [2.84, 4.76, 39.2], [2.94, 4.92, 37.54], [2.59, 7.6, 36.92], [2.48, 7.46, 35.26], [1.46, 6.05, 35.05], [4.11, 6.63, 34.68], [0.39, 4.5, 32.82], [3.03, 5.08, 32.55], [2.06, 3.63, 32.46], [2.28, 3.26, 30.74], [0.33, 4.38, 50.56], [0.22, 4.23, 48.9], [-0.78, 2.82, 48.7], [1.9, 3.42, 48.36], [2.7, 7.68, 46.54], [0.79, 1.86, 46.22], [-0.22, 0.46, 46.0], [-0.32, 0.32, 44.34], [-0.67, 2.99, 43.74], [-0.56, 3.15, 42.08], [-1.87, 1.36, 41.88], [0.74, 1.82, 41.54], [-0.75, 2.88, 39.74], [1.86, 3.35, 39.41], [0.55, 1.56, 39.2], [0.65, 1.72, 37.54], [0.3, 4.39, 36.92], [0.18, 4.25, 35.26], [-0.83, 2.84, 35.04], [1.84, 3.44, 34.67], [2.65, 7.73, 32.75], [0.75, 1.9, 32.54], [-0.23, 0.44, 32.43], [-0.01, 0.05, 30.78]], "largest_force_eV_per_A": 0.078}, "notes_on_the_results": {"warnings": ["In r²SCAN's narrower gaps the two crystals' bands overlap, so charge that passes between them may make the offsets too small."]}, "run_times": ["structure search with the learned potential PET-MAD and D3 (240 atoms): 905 s on 16 vCPUs (AMD EPYC).", "r²SCAN+rVV10 potentials and edges of a bulk crystal in our DFT code, 2 runs (8 to 16 atoms): 6 to 7 s each on 16 vCPUs (AMD EPYC).", "HSE06 band edges of a bulk crystal in our DFT code, 2 runs (8 to 16 atoms): 10 to 13 s each on 16 vCPUs (AMD EPYC, Intel Xeon).", "r²SCAN+rVV10 relaxation of a slab in our DFT code, 3 runs (96 to 240 atoms): 97 to 1,439 s each on 16 vCPUs (AMD EPYC).", "r²SCAN+rVV10 single point of a slab in our DFT code, 3 runs (96 to 240 atoms): 79 to 466 s each on 16 vCPUs (AMD EPYC, Intel Xeon)."]}